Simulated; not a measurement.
{"formula": "Fr3LiPb4", "space_group": "Cmcm", "property": "Bader charges", "method": {"name": "r²SCAN, with Bader's analysis of the density", "program": "our DFT code", "known_error": "In our tests on over 100 crystals, our DFT code's and VASP's mean charges of an element differed by 0.01 e in the median, and by about 0.3 e at most, in perchlorates, where our DFT code's match a calculation with all the electrons."}, "notes": ["A Bader charge is not an oxidation state: in a salt it's usually smaller, and in an alloy it also counts how the atoms share the space.", "Our own script averages the atoms' charges, and gives any maximum of the density on a bond between two like atoms of a non-metal or metalloid to those atoms.", "The values leave out spin–orbit coupling.", "The remaining notes are on the crystal's structure and ground state.", "Nearly all the compounds of Fr from which the hull is built are copies of like elements' compounds, so a missing competing phase is likelier than usual."], "caution": "The crystal's structure or ground state is in some doubt; see the notes after the results.", "structure": {"cell": {"a": 7.596, "b": 17.251, "c": 10.941}, "sites": [["Fr", "4c", 0, 0.2226, 0.25], ["Fr", "8f", 0, 0.3843, 0.5467], ["Li", "4a", 0, 0, 0], ["Pb", "8f", 0, 0.1599, 0.6108], ["Pb", "8g", 0.2071, 0.9679, 0.25]], "relaxed_in": "r²SCAN", "starting_structure": "a guess, made by putting other elements into another crystal's structure, with its cell estimated from like compounds, by learned potentials and a fit to DFT's volumes"}, "values": {"mean_charges_e": {"Fr": 0.67, "Li": 0.87, "Pb": -0.72}, "mean_basin_volumes_Å3": {"Fr": 48.9, "Li": 4.8, "Pb": 51.7}}, "ground_state": {"method": "r²SCAN", "program": "our DFT code", "energy_above_hull_meV_per_atom": 0, "magnetic_order": "none"}, "notes_on_the_results": {"notes": ["The remaining notes are on the crystal's structure and ground state.", "Spin–orbit coupling narrows the gap in r²SCAN little, if at all. In our tests on such compounds of Pb, Bi or Po, that gap was typically 20 to 30% narrower than HSE06's, which may itself be too wide."]}, "run_times": {"this_property": ["Our DFT code, r²SCAN single point with Bader charges (16 atoms, 72 k-points): 62 s on 4 vCPUs (Intel Xeon)."]}}